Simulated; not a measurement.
{"series": "Reactions with HN(CH3)2 in the gas: protolysis, by its H–N(CH3)2, at a precursor's H", "what_changes": "the precursor, which may be a fragment of one or the product of its earlier exchanges, and may never have been made", "about": "These values are gathered from the members' own records, and the series may have further members that aren't given here. A pair of members is compared in the methods that have both. The methods disagree on it if two put it in opposite orders, each by more than any stated margin, and it's otherwise too close to tell if one is within that margin. Signs are counted likewise. A percentage is null where the mean size is within the margin. Agreement between methods doesn't show that they're right.", "quantities": [{"quantity": "the reaction's enthalpy at 298 K, in kJ/mol", "methods_and_checks": ["Single points in def2-TZVPD in PySCF, on ωB97X-D3(BJ) structures (or in a few cases ωB97X-V's) that the learned potential OrbMol-v2 proposed, with harmonic thermal terms. Each is one reaction of free molecules in the gas, which was listed by rule, and the pair may react faster in another way. Against measurements on small molecules, ωB97M-V missed three of our five marks. Its reaction enthalpies are off by 7 kJ/mol on average (8%) in 27 cases with no transition metal, which passed, and by 20 (24%) in 14 with one, which missed. Its 16 rates of abstraction are off threefold on average, which passed. Its 12 other rates are off twentyfold, and their changes between like cases by 106%, which missed. The worst are its only two of transition metals: Ti(NMe2)4 with NH3 is ten million times too slow, for no known reason, and Fe(CO)4 with H2, which changes spin, 20,000 times too fast. Its 20 activation energies are off by 7 kJ/mol (42%), which missed. In that order CCSD(T), which lacks that Ti case, is off by 6%, 16%, elevenfold, eightfold and 21%. Four more cases have no calculated rate. Nearly all the rates are of silanes and germanes, and none is of Mo, W, Ru, Rh or Ir, nor of an exchange between centres, a silylation, an addition to an oxo or a transfer of O."], "members": [{"member": "AlH(CH3)2 + HN(CH3)2 → Al(N(CH3)2)(CH3)2 + H2", "ωB97M-V": -86.6, "PW6B95-D3(BJ)": -87.0, "PBE0-D3(BJ)": -82.9, "r²SCAN-D4": -93.3}, {"member": "GeH4 + HN(CH3)2 → GeH3N(CH3)2 + H2", "ωB97M-V": 11.4, "PW6B95-D3(BJ)": 12.7, "PBE0-D3(BJ)": 14.6, "r²SCAN-D4": 9.1}, {"member": "MoH2Cp2 + HN(CH3)2 → MoH(N(CH3)2)Cp2 + H2 (Cp is cyclopentadienyl, C5H5)", "ωB97M-V": 53.7, "PW6B95-D3(BJ)": 48.1, "PBE0-D3(BJ)": 56.3, "r²SCAN-D4": 41.8}, {"member": "SiH2Cl2 + HN(CH3)2 → SiHCl2N(CH3)2 + H2", "ωB97M-V": -68.6, "PW6B95-D3(BJ)": -66.8, "PBE0-D3(BJ)": -64.4, "r²SCAN-D4": -70.6}, {"member": "SiH2I2 + HN(CH3)2 → SiHI2N(CH3)2 + H2", "ωB97M-V": -64.2, "PW6B95-D3(BJ)": -62.6, "PBE0-D3(BJ)": -60.3, "r²SCAN-D4": -65.8}, {"member": "SiH3N(CH3)2 + HN(CH3)2 → SiH2(N(CH3)2)2 + H2", "ωB97M-V": -61.2, "PW6B95-D3(BJ)": -60.3, "PBE0-D3(BJ)": -57.4, "r²SCAN-D4": -63.5}, {"member": "SiHCl3 + HN(CH3)2 → SiCl3N(CH3)2 + H2", "ωB97M-V": -68.0, "PW6B95-D3(BJ)": -65.5, "PBE0-D3(BJ)": -63.1, "r²SCAN-D4": -68.9}, {"member": "WH2Cp2 + HN(CH3)2 → WH(N(CH3)2)Cp2 + H2 (Cp is cyclopentadienyl, C5H5)", "ωB97M-V": 39.6, "PW6B95-D3(BJ)": 35.9, "PBE0-D3(BJ)": 43.5, "r²SCAN-D4": 31.5}], "agreement": {"margin": 4.0, "all methods": {"on_each_member's_sign": {"agree": 8, "disagree": 0}, "on_each_pair's_order": {"agree": 25, "disagree": 0, "too_close_to_tell": 3}}, "PW6B95-D3(BJ) against ωB97M-V": {"on_each_member's_sign": {"agree": 8, "disagree": 0}, "on_each_pair's_order": {"agree": 25, "disagree": 0, "too_close_to_tell": 3}, "mean_difference": -0.2, "mean_absolute_difference_as_percent_of_the_mean_size": 3.9, "mean_absolute_difference_in_changes_between_members_as_percent_of_their_mean_size": 5.1}, "PBE0-D3(BJ) against ωB97M-V": {"on_each_member's_sign": {"agree": 8, "disagree": 0}, "on_each_pair's_order": {"agree": 25, "disagree": 0, "too_close_to_tell": 3}, "mean_difference": 3.77, "mean_absolute_difference_as_percent_of_the_mean_size": 6.7, "mean_absolute_difference_in_changes_between_members_as_percent_of_their_mean_size": 1.2}, "r²SCAN-D4 against ωB97M-V": {"on_each_member's_sign": {"agree": 8, "disagree": 0}, "on_each_pair's_order": {"agree": 25, "disagree": 0, "too_close_to_tell": 3}, "mean_difference": -4.48, "mean_absolute_difference_as_percent_of_the_mean_size": 7.9, "mean_absolute_difference_in_changes_between_members_as_percent_of_their_mean_size": 7.0}}}, {"quantity": "the enthalpy of the fastest path's highest saddle over the free reactants at 298 K, in kJ/mol", "methods_and_checks": ["Single points in def2-TZVPD in PySCF, on ωB97X-D3(BJ) structures (or in a few cases ωB97X-V's) that the learned potential OrbMol-v2 proposed, with harmonic thermal terms. Each is one reaction of free molecules in the gas, which was listed by rule, and the pair may react faster in another way. Against measurements on small molecules, ωB97M-V missed three of our five marks. Its reaction enthalpies are off by 7 kJ/mol on average (8%) in 27 cases with no transition metal, which passed, and by 20 (24%) in 14 with one, which missed. Its 16 rates of abstraction are off threefold on average, which passed. Its 12 other rates are off twentyfold, and their changes between like cases by 106%, which missed. The worst are its only two of transition metals: Ti(NMe2)4 with NH3 is ten million times too slow, for no known reason, and Fe(CO)4 with H2, which changes spin, 20,000 times too fast. Its 20 activation energies are off by 7 kJ/mol (42%), which missed. In that order CCSD(T), which lacks that Ti case, is off by 6%, 16%, elevenfold, eightfold and 21%. Four more cases have no calculated rate. Nearly all the rates are of silanes and germanes, and none is of Mo, W, Ru, Rh or Ir, nor of an exchange between centres, a silylation, an addition to an oxo or a transfer of O."], "members": [{"member": "AlH(CH3)2 + HN(CH3)2 → Al(N(CH3)2)(CH3)2 + H2", "ωB97M-V": -4.3, "PW6B95-D3(BJ)": -6.6, "PBE0-D3(BJ)": -17.4, "r²SCAN-D4": -27.5}, {"member": "GeH4 + HN(CH3)2 → GeH3N(CH3)2 + H2", "ωB97M-V": 177.4, "PW6B95-D3(BJ)": 179.6, "PBE0-D3(BJ)": 165.3, "r²SCAN-D4": 162.7}, {"member": "MoH2Cp2 + HN(CH3)2 → MoH(N(CH3)2)Cp2 + H2 (Cp is cyclopentadienyl, C5H5)", "ωB97M-V": 271.8, "PW6B95-D3(BJ)": 267.4, "PBE0-D3(BJ)": 268.6, "r²SCAN-D4": 257.6}, {"member": "SiH2Cl2 + HN(CH3)2 → SiHCl2N(CH3)2 + H2", "ωB97M-V": 111.6, "PW6B95-D3(BJ)": 112.8, "PBE0-D3(BJ)": 98.9, "r²SCAN-D4": 96.4}, {"member": "SiH2I2 + HN(CH3)2 → SiHI2N(CH3)2 + H2", "ωB97M-V": 111.4, "PW6B95-D3(BJ)": 111.1, "PBE0-D3(BJ)": 97.6, "r²SCAN-D4": 98.0}, {"member": "SiH3N(CH3)2 + HN(CH3)2 → SiH2(N(CH3)2)2 + H2", "ωB97M-V": 118.2, "PW6B95-D3(BJ)": 118.8, "PBE0-D3(BJ)": 105.3, "r²SCAN-D4": 103.0}, {"member": "SiHCl3 + HN(CH3)2 → SiCl3N(CH3)2 + H2", "ωB97M-V": 120.2, "PW6B95-D3(BJ)": 120.7, "PBE0-D3(BJ)": 107.3, "r²SCAN-D4": 105.3}, {"member": "WH2Cp2 + HN(CH3)2 → WH(N(CH3)2)Cp2 + H2 (Cp is cyclopentadienyl, C5H5)", "ωB97M-V": 264.2, "PW6B95-D3(BJ)": 260.6, "PBE0-D3(BJ)": 260.0, "r²SCAN-D4": 250.7}], "agreement": {"margin": 4.0, "all methods": {"on_each_member's_sign": {"agree": 8, "disagree": 0}, "on_each_pair's_order": {"agree": 26, "disagree": 0, "too_close_to_tell": 2}}, "PW6B95-D3(BJ) against ωB97M-V": {"on_each_member's_sign": {"agree": 8, "disagree": 0}, "on_each_pair's_order": {"agree": 26, "disagree": 0, "too_close_to_tell": 2}, "mean_difference": -0.763, "mean_absolute_difference_as_percent_of_the_mean_size": 1.3, "mean_absolute_difference_in_changes_between_members_as_percent_of_their_mean_size": 2.8}, "PBE0-D3(BJ) against ωB97M-V": {"on_each_member's_sign": {"agree": 8, "disagree": 0}, "on_each_pair's_order": {"agree": 26, "disagree": 0, "too_close_to_tell": 2}, "mean_difference": -10.6, "mean_absolute_difference_as_percent_of_the_mean_size": 7.2, "mean_absolute_difference_in_changes_between_members_as_percent_of_their_mean_size": 4.2}, "r²SCAN-D4 against ωB97M-V": {"on_each_member's_sign": {"agree": 8, "disagree": 0}, "on_each_pair's_order": {"agree": 26, "disagree": 0, "too_close_to_tell": 2}, "mean_difference": -15.5, "mean_absolute_difference_as_percent_of_the_mean_size": 10.5, "mean_absolute_difference_in_changes_between_members_as_percent_of_their_mean_size": 2.8}}}]}